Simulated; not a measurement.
{"material": "amorphous Si₄₂Mg₃₄Sc₂₄ oxide", "family": "silicate, aluminate and oxynitride glasses", "design": {"Al": 0, "Mg": 34, "Sr": 0, "La": 0, "Y": 0, "Sc": 24, "Ta": 0, "Ti": 0, "nitrogen": 0}, "nominal_atomic_percent": {"Si": 16.54, "Mg": 13.39, "Sc": 9.45, "O": 60.63}, "method": "One small cell of this glass, which a learned potential quenched from the melt. r²SCAN in the DFT code relaxed the atoms without spin, in a cell whose volume the potential had set, and HSE06 was run on the result. A gap lies between a cell's highest filled and lowest empty levels at Γ, so tail and defect states count. The formation energy is from the elements' crystals and O₂ and N₂ molecules, with no correction. The quench is many orders of magnitude faster than any real melt's, and the glass has no hydrogen or pores, so a deposited film may be denser or lighter. This composition may crystallise or unmix when it is really melted.", "check_against_measurements": "None of these values has been checked against measurements.", "atoms_in_the_cell": {"Mg": 11, "O": 51, "Sc": 8, "Si": 14}, "shows_crystalline_order": false, "formation_energy_ev_per_atom": -3.107, "r2scan_gap_ev": 4.367, "hse06_gap_ev": 5.385, "relaxation": {"converged": true, "steps": 6, "energy_change_ev": -0.109, "largest_force_left_ev_per_angstrom": 0.029}, "structure_from_the_learned_potential": {"cubic_cell_side_angstrom": 10.175, "positions_angstrom": {"Mg": [[7.583, 8.536, 6.122], [8.042, 2.838, 7.469], [2.171, 7.654, 2.347], [9.661, 4.067, 4.822], [6.17, 9.514, 9.317], [1.795, 6.45, 5.196], [8.132, 6.94, 3.49], [2.622, 2.974, 1.425], [6.22, 3.467, 2.424], [2.355, 0.987, 3.639], [4.758, 0.718, 1.911]], "O": [[2.77, 2.99, 3.476], [8.017, 9.344, 0.165], [4.799, 3.237, 0.888], [9.497, 5.564, 3.393], [9.498, 8.795, 5.718], [1.803, 5.758, 2.198], [1.306, 4.477, 5.209], [9.253, 1.285, 1.48], [3.601, 3.192, 5.98], [9.489, 3.604, 8.747], [6.564, 1.476, 2.769], [6.302, 4.581, 4.122], [9.589, 7.666, 9.012], [8.723, 1.517, 6.209], [4.502, 8.241, 5.516], [4.07, 5.621, 8.638], [5.773, 9.229, 1.447], [2.093, 10.005, 6.483], [8.874, 8.783, 3.193], [0.326, 3.636, 1.86], [4.825, 6.864, 0.561], [1.724, 4.527, 8.143], [4.563, 0.284, 6.714], [4.172, 0.337, 3.989], [6.222, 2.481, 6.248], [6.553, 9.842, 5.026], [6.862, 3.197, 9.11], [9.811, 6.017, 0.761], [5.098, 8.049, 8.464], [1.844, 6.683, 9.561], [4.027, 7.714, 2.839], [2.695, 0.927, 1.654], [2.386, 6.879, 7.028], [4.493, 2.855, 8.272], [5.51, 1.035, 9.969], [1.162, 7.897, 4.016], [0.589, 0.341, 4.222], [6.412, 6.974, 2.682], [7.952, 3.74, 1.446], [3.494, 5.454, 4.588], [2.861, 10.048, 8.95], [5.633, 4.915, 6.627], [8.251, 4.408, 6.136], [1.107, 2.189, 7.289], [7.107, 6.71, 5.322], [7.65, 9.215, 7.902], [0.958, 8.493, 0.934], [8.827, 2.696, 3.707], [10.048, 0.049, 8.712], [6.749, 5.98, 9.21], [1.65, 2.455, 9.791]], "Sc": [[7.347, 1.594, 4.8], [5.037, 6.666, 4.325], [7.79, 10.12, 1.964], [3.399, 8.694, 7.359], [8.081, 4.679, 9.823], [2.989, 1.332, 7.554], [0.164, 0.414, 6.585], [1.498, 0.325, 0.11]], "Si": [[0.883, 3.204, 8.549], [4.913, 9.827, 5.24], [0.477, 7.26, 10.163], [5.285, 7.738, 1.813], [5.268, 6.597, 9.194], [10.163, 9.014, 4.228], [2.781, 3.984, 4.737], [9.104, 2.749, 2.106], [5.02, 3.401, 6.784], [5.443, 2.602, 9.668], [2.512, 5.895, 8.319], [0.301, 5.275, 2.133], [6.912, 5.068, 5.564], [8.856, 9.149, 8.969]]}}, "structure_relaxed_by_dft": {"cubic_cell_side_angstrom": 10.175, "positions_angstrom": {"Mg": [[7.597, 8.527, 6.117], [8.022, 2.844, 7.442], [2.157, 7.609, 2.349], [9.657, 4.044, 4.815], [6.163, 9.511, 9.333], [1.776, 6.446, 5.213], [8.127, 6.931, 3.452], [2.611, 2.982, 1.416], [6.231, 3.464, 2.402], [2.379, 0.982, 3.645], [4.783, 0.721, 1.919]], "O": [[2.786, 2.992, 3.459], [8.029, 9.331, 0.158], [4.824, 3.262, 0.865], [9.492, 5.545, 3.387], [9.511, 8.804, 5.725], [1.802, 5.723, 2.175], [1.312, 4.467, 5.185], [9.27, 1.283, 1.467], [3.62, 3.205, 5.943], [9.487, 3.598, 8.737], [6.587, 1.472, 2.734], [6.34, 4.561, 4.095], [9.583, 7.649, 9.014], [8.738, 1.536, 6.193], [4.512, 8.257, 5.531], [4.054, 5.609, 8.669], [5.755, 9.229, 1.405], [2.108, 10.015, 6.494], [8.873, 8.792, 3.198], [0.33, 3.619, 1.867], [4.76, 6.837, 0.615], [1.716, 4.516, 8.141], [4.594, 0.252, 6.772], [4.202, 0.379, 4.03], [6.238, 2.486, 6.26], [6.569, 9.861, 5.047], [6.873, 3.223, 9.093], [9.784, 6.002, 0.769], [5.061, 8.042, 8.529], [1.831, 6.669, 9.57], [4.009, 7.784, 2.861], [2.717, 0.926, 1.655], [2.386, 6.879, 7.041], [4.503, 2.877, 8.254], [5.515, 1.055, 9.943], [1.139, 7.867, 4.012], [0.618, 0.319, 4.227], [6.374, 7.002, 2.708], [7.957, 3.742, 1.427], [3.488, 5.474, 4.554], [2.843, 10.05, 8.976], [5.634, 4.928, 6.58], [8.255, 4.418, 6.12], [1.111, 2.169, 7.303], [7.104, 6.714, 5.284], [7.649, 9.191, 7.901], [0.962, 8.476, 0.935], [8.813, 2.697, 3.696], [10.061, 0.016, 8.7], [6.722, 6.005, 9.287], [1.639, 2.456, 9.804]], "Sc": [[7.347, 1.611, 4.803], [5.017, 6.704, 4.336], [7.814, 10.124, 1.934], [3.394, 8.713, 7.374], [8.091, 4.693, 9.824], [2.988, 1.31, 7.572], [0.166, 0.415, 6.582], [1.49, 0.326, 0.136]], "Si": [[0.876, 3.189, 8.55], [4.937, 9.845, 5.271], [0.457, 7.246, 10.173], [5.257, 7.761, 1.824], [5.225, 6.595, 9.25], [10.166, 9.006, 4.232], [2.793, 4.001, 4.712], [9.099, 2.745, 2.102], [5.025, 3.413, 6.761], [5.453, 2.62, 9.649], [2.497, 5.888, 8.323], [0.301, 5.254, 2.129], [6.92, 5.077, 5.53], [8.857, 9.133, 8.959]]}}, "run_times": ["a learned potential's quench at 7 K/ps in LAMMPS, 4 melts to a run, 4 runs (399 to 401 atoms): 3,436 to 3,736 s each on 4 vCPUs (Intel Xeon).", "a learned potential's quench of 6 small cells in LAMMPS (81 atoms): 203 s on 4 vCPUs (AMD EPYC).", "r²SCAN relaxation, 6 runs (79 to 84 atoms): 15 to 58 s each on 16 vCPUs (AMD EPYC, Intel Xeon).", "r²SCAN single point, 6 runs (79 to 84 atoms): 6 to 9 s each on 16 vCPUs (AMD EPYC, Intel Xeon).", "HSE06 single point, 6 runs (79 to 84 atoms): 12 to 19 s each on 16 vCPUs (AMD EPYC, Intel Xeon)."]}